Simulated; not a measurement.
{"series": "Local modes of P_N–Ga_i in wurtzite GaN, by charge", "what_changes": "the charge", "about": "These values are gathered from the members' own records, and the series may have further members that aren't given here. A pair of members is compared in the methods that have both. The methods disagree on it if two put it in opposite orders, each by more than any stated margin, and it's otherwise too close to tell if one is within that margin. Signs are counted likewise. A percentage is null where the mean size is within the margin. Agreement between methods doesn't show that they're right.", "quantities": [{"quantity": "the harmonic wavenumber of the highest local vibrational mode of the defect's light atoms and their neighbours, in cm⁻¹", "methods_and_checks": ["Plane-wave PAW DFT in VASP, by finite displacements, in cells of 64 to 224 sites. Each method relaxes the defect itself, on one fixed lattice. A mode counts as local only outside the host's phonon bands, so a defect with none may still vibrate faster than one whose mode lies in a gap between them. Another method's value is for the mode that is highest in r²SCAN, though it may not be that method's own highest. It's r²SCAN's value times their ratio, which may be from a smaller cell or fewer k-points. A small v is a vacancy. For modes of heavier atoms, r²SCAN passed a check against 45 measured lines in semiconductors, with none in an oxide. It found no mode for one. Its harmonic values of the rest were 2.0% off on average and 9% at worst, and its changes between defects in one host were 8% off, with the right sign in 269 of the 270 that were over 3%. HSE06 was about 2% off, and PBEsol and RPBE 3 to 4% too low."], "members": [{"member": "+1", "note": "In r²SCAN it lies in the gap between the host's phonon bands, from 342 to 538 cm⁻¹. The light atom with the largest share is P (68%), which is nearest to Ga at 2.23 Å and Ga at 2.25 Å. The defect has another mode, which lies higher and above the bands, but has no value here.", "r²SCAN": 482.0, "HSE06": 478.0, "PBEsol": 470.0, "RPBE": 480.0}, {"member": "+3", "note": "In r²SCAN it lies in the gap between the host's phonon bands, from 342 to 538 cm⁻¹. The light atom with the largest share is P (73%), which is nearest to Ga at 2.23 Å and Ga at 2.25 Å.", "r²SCAN": 453.0, "HSE06": 451.0, "PBEsol": 439.0, "RPBE": 449.0}], "agreement": {"margin": 10.0, "all methods": {"on_each_member's_sign": {"agree": 2, "disagree": 0}, "on_each_pair's_order": {"agree": 1, "disagree": 0}}, "HSE06 against r²SCAN": {"on_each_member's_sign": {"agree": 2, "disagree": 0}, "on_each_pair's_order": {"agree": 1, "disagree": 0}, "mean_difference": -3.0, "mean_absolute_difference_as_percent_of_the_mean_size": 0.6, "mean_absolute_difference_in_changes_between_members_as_percent_of_their_mean_size": 6.9}, "PBEsol against r²SCAN": {"on_each_member's_sign": {"agree": 2, "disagree": 0}, "on_each_pair's_order": {"agree": 1, "disagree": 0}, "mean_difference": -13.0, "mean_absolute_difference_as_percent_of_the_mean_size": 2.8, "mean_absolute_difference_in_changes_between_members_as_percent_of_their_mean_size": 6.9}, "RPBE against r²SCAN": {"on_each_member's_sign": {"agree": 2, "disagree": 0}, "on_each_pair's_order": {"agree": 1, "disagree": 0}, "mean_difference": -3.0, "mean_absolute_difference_as_percent_of_the_mean_size": 0.6, "mean_absolute_difference_in_changes_between_members_as_percent_of_their_mean_size": 6.9}}}]}